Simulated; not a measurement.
{"series": "Adsorption of the methylaluminium chlorides on fluorinated α-Al₂O₃(0001), with 5.1 terminal F and 5.1 bridging F per nm²", "what_changes": "the number of Cl", "about": "These values are gathered from the members' own records, and the series may have further members that aren't given here. A pair of members is compared in the methods that have both. The methods disagree on it if two put it in opposite orders, each by more than any stated margin, and it's otherwise too close to tell if one is within that margin. Signs are counted likewise. A percentage is null where the mean size is within the margin. Agreement between methods doesn't show that they're right.", "quantities": [{"quantity": "adsorption energy, in eV", "methods_and_checks": ["Plane-wave PAW DFT, with one adsorbate in a periodic slab's cell. A learned potential proposed the poses, r²SCAN+rVV10 relaxed the best, and the other functionals took its lowest structure, which they relaxed again on metals and left as it was elsewhere, so another form may be lower in them. Each value is for the lowest structure found in which the adsorbate stays whole, counted from the clean slab and the free adsorbate, and is negative for binding. A member that reacted in every start, or in effect in its lowest structure, is missing. Reactions weren't searched for and no barrier was calculated, so a member with no remark on a lower product may be only metastable too. Members can also differ in their cell, as each one's coverage shows, and unlike surfaces in their slab's thickness and in how fully they're ended."], "members": [{"member": "AlMe3", "note": "0.7 per nm²; Al bonded to the surface's F at 1.79 Å, with 1 Al–C bond much stretched; counted from the monomer, though its vapour can be largely dimers; the search also met a lower product of a reaction, at -2.41 eV in r²SCAN+rVV10; its class is unchecked against measurements; its own record has a doubt", "rev-vdW-DF2": -1.48, "RPBE-D3": -1.37, "HSE06-D3": -1.7, "ωB97M-V": -1.69}, {"member": "AlMe2Cl", "note": "0.7 per nm²; Cl bonded to the surface's Al at 2.21 Å; counted from the monomer, though its vapour can be largely dimers; its class is unchecked against measurements", "r²SCAN+rVV10": -1.77, "rev-vdW-DF2": -1.55, "RPBE-D3": -1.4, "HSE06-D3": -1.79, "ωB97M-V": -1.76}, {"member": "AlCl3", "note": "0.7 per nm²; Al bonded to the surface's F at 1.78 Å; counted from the monomer, though its vapour can be largely dimers; its class is unchecked against measurements", "r²SCAN+rVV10": -1.6, "rev-vdW-DF2": -1.35, "RPBE-D3": -1.21, "HSE06-D3": -1.62, "ωB97M-V": -1.57}]}]}